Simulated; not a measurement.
{"formula": "Nb5Mn4P4", "space_group": "I4/m", "property": "altermagnetism and spin splitting", "method": {"name": "r²SCAN", "program": "dft", "known_error": "Its classing of a given order agreed with a second analysis for all 137 antiferromagnets in our tests, so it is as sure as the calculated order and structure."}, "notes": ["In the calculated order, spins are opposed in half of the Mn–Mn pairs at 2.55 Å and in all at 2.61 Å. The real crystal's pattern can be another.", "The remaining notes are on the crystal's structure and ground state.", "r²SCAN can give a metal moments that are too large, or that the real one lacks, and can choose the wrong order."], "caution": "The crystal's structure or ground state is in some doubt; see the notes after the results.", "values": {"is_altermagnet": false, "largest_spin_moment_within_a_sphere_μB": 2.4, "best_other_order_less_best_altermagnet_meV_per_magnetic_atom": -111}, "structure": {"cell": {"a": 10.09, "c": 3.522}, "sites": [["Nb", "2a", 0, 0, 0], ["Nb", "8h", 0.301, 0.3722, 0], ["Mn", "8h", 0.102, 0.5799, 0], ["P", "8h", 0.0588, 0.2523, 0]], "relaxed_in": "r²SCAN", "starting_structure": "a guess, made by putting other elements into another crystal's structure, and relaxing or resizing it with learned potentials"}, "ground_state": {"method": "r²SCAN", "program": "dft", "energy_above_hull_meV_per_atom": 8, "magnetic_order": "antiferromagnetic"}, "notes_on_the_results": {"notes": ["It isn't an altermagnet, since a translation takes one spin's atoms to the other's, which makes the two spins' bands the same at every k-point. Of the orders that were searched, the best altermagnet lies 111 meV per Mn higher. That compares the best order of each sort on the structure and k-points of the search's rougher runs, and so leaves out what each gains by relaxing.", "The remaining notes are on the crystal's structure and ground state.", "In its magnetic order, a distortion strains the crystal by up to 0.5% and shifts atoms by up to 0.03 Å, which is averaged out in the structure that is given."]}}